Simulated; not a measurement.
{"material": "Cmc2₁ Si₂N₂O(110) on Pm-3m Ca₃BiN(110)", "family": "junctions of semiconductors and insulators", "design": {"substrate": "Ca3BiN", "film": "Si2N2O", "fit": 1}, "method": "One abrupt interface between two stoichiometric slabs in vacuum, at 0 K, with the film strained to the substrate. Indices are on the axes of each space group's standard setting. Each crystal was relaxed beforehand in r²SCAN+rVV10 in VASP. The learned potential PET-MAD ranked its faces and endings, and with D3 chose the arrangement, and but for magnetic metals and some other magnets set the film's thinning and inner displacements and each slab's far face, which DFT holds as they are. r²SCAN+rVV10 in our DFT code (PAW, 480 eV, dipole correction) relaxed up to 6 Å on each side of the interface, and the same atoms of each slab alone, for up to three pairs of endings. The values are those of the pair with the highest work of separation less the cost of its two cuts, which is the potential's less what the bare slabs gain in DFT. Band edges are those of the unstrained bulk crystals in HSE06, plus any spin–orbit shift, lined up by the atoms' potentials in each slab's middle, and followed to the interface along any field there. The spin–orbit shifts of Ca₃BiN are HSE06's own, on that build. They're how far the whole zone's edges move, against the mean potential, when the coupling is turned on.", "check_against_measurements": {"summary": "The valence offsets were compared with published measurements on 103 pairs, whatever face was measured, and the conduction offsets on 40, many of them derived from measured gaps. They were 0.91 and 0.93 eV off (root mean square). Half of the valence offsets were within 0.38 eV, but 19 missed by over 1 eV, and the worst by 3.9 eV. Sorted afterwards, those with a face that is said to be made neutral by a partly filled plane, or with a warning of a field, did no better than predicting no change, and those with a gap of over 6 eV were about 1.2 eV off. The work and the dipole are unchecked. About a fifth of the library was added after this comparison: most of its magnets, ordered alloys and semimetals, every crystal of over 24 atoms, and those with Pr, Nd or a noble gas.", "properties": {"valence offset": {"bar": "missed, with a mean error in a change of 0.92 eV, against a bar of 0.35 and 1.76 for predicting no change", "least_change_taken_as_resolved": "0.95 eV"}, "conduction offset": {"bar": "missed, with a mean error in a change of 0.70 eV, against a bar of 0.35 and 1.42 for predicting no change", "least_change_taken_as_resolved": "0.95 eV"}}}, "warnings": ["Nothing tests how far the two crystals would react in time, or whether this interface could be grown. Other faces, endings or oxygen contents can give very different values."], "caution": "Some of these results are doubtful; see the notes after them.", "substrate": {"formula": "Ca3BiN", "space_group": "Pm-3m", "lattice_lengths_A": [4.877, 4.877, 4.877], "face": "(110)", "cells_in_the_ending": 1, "outer_planes_before_relaxing": "Ca, CaBiN at 1.7 Å (the cut goes through a plane of Ca₂, and leaves it partly filled, with Ca)", "on_the_relaxed_bare_face": "each element's outermost atom lies at a depth of 0.0 Å for Ca, 1.3 Å for Bi and 1.4 Å for N", "hse06_gap_eV": 0.6, "r2scan_rvv10_gap_without_spin_orbit_coupling_eV": 0.7, "spin_orbit_coupling_included": true, "bare_ionisation_energy_eV": 1.71, "bare_electron_affinity_eV": 1.11}, "film": {"formula": "Si2N2O", "space_group": "Cmc2_1", "lattice_lengths_A": [8.874, 5.489, 4.849], "face": "(110)", "cells_in_the_ending": 1, "outer_planes_before_relaxing": "SiN, O at 0.6 Å, N at 1.2 Å, Si₂ at 1.6 Å", "on_the_relaxed_bare_face": "each element's outermost atom lies at a depth of 0.0 Å for N, 0.4 Å for Si and 0.5 Å for O", "note": "The lattice lengths are the unstrained crystal's, and the bare levels the strained film's.", "hse06_gap_eV": 6.65, "r2scan_rvv10_gap_without_spin_orbit_coupling_eV": 5.54, "spin_orbit_coupling_included": false, "bare_ionisation_energy_eV": 7.81, "bare_electron_affinity_eV": 1.16}, "fit": "4 cells of Si₂N₂O(110) on 3 of Ca₃BiN(110), with [001] along [001], in 100.9 Å² and 265 atoms; the film is strained by +0.6% and −0.9% in the plane and +0.1% along its normal", "values": {"valence_offset_eV": -4.04, "conduction_offset_eV": 2.0, "work_of_separation_J_per_m2": 1.84, "shortest_distance_across_A": 1.67, "interface_dipole_eV": 2.06, "alignment": "straddling (type I), with the lower conduction edge in Ca₃BiN and the higher valence edge in Ca₃BiN"}, "standard_errors": {}, "definitions": {"valence_offset_eV": "The film's valence edge less the substrate's.", "conduction_offset_eV": "The film's conduction edge less the substrate's.", "work_of_separation_J_per_m2": "The energy to part the interface into two relaxed slabs, with the film still strained.", "shortest_distance_across_A": "The shortest distance between an atom of the substrate and one of the film.", "interface_dipole_eV": "How far joining raises the film's levels against the substrate's, from where a common vacuum level puts them."}, "search": ["the learned potential PET-MAD, with D3's dispersion, relaxed 32 placings, and has a work of separation of 1.92 J/m² for this one", "Ca₃BiN ends, before relaxing and in one cell of its face, in Ca, CaBiN at 1.7 Å (the cut goes through a plane of Ca₂, and leaves it partly filled, with Ca)", "Si₂N₂O ends, before relaxing and in one cell of its face, in SiN, O at 0.6 Å, N at 1.2 Å, Si₂ at 1.6 Å"], "other_endings": [], "bonding": "shortest distance across 1.67 Å (Si–N, the film's atom first); contacts within 1.17 times their covalent radii and 0.7 Å of both atoms' shortest: Si–N 1.0 per nm² at 1.67 Å, O–Ca 4.0 per nm² at 2.37–2.50 Å, N–Ca 7.9 per nm² at 2.44–2.70 Å, Si–Bi 3.0 per nm² at 2.62–2.79 Å, Si–Ca 3.0 per nm² at 2.84–3.27 Å", "structure": {"cell_A": [[4.877, 0.0, 0.0], [0.0, 20.691, 0.0], [0.0, 0.0, 56.0]], "symbols": "Ca Ca Bi N Ca Ca Ca Bi N Ca Ca Ca Bi N Ca Ca Ca Bi N Ca Ca Ca Bi N Ca Ca Ca Bi N Ca Ca Ca Bi N Ca Ca Ca Bi N Ca Ca Ca Bi N Ca Ca Ca Bi N Ca Ca Ca Bi N Ca Ca Ca Bi N Ca Ca Ca Bi N Ca Ca Ca Bi N Ca Ca Ca Bi N Ca Ca Ca Bi N Ca Ca Ca Bi N Ca Ca Ca Bi N Ca Ca Ca Bi N Ca Ca Ca Bi N Ca Ca Ca Bi N Ca N Si O N Si Si N O Si N N Si O N Si Si N O Si N N Si O N Si Si N O Si N N Si O N Si Si N O Si N N Si O N Si Si N O Si N N Si O N Si Si N O Si N N Si O N Si Si N O Si N N Si O N Si Si N O Si N N Si O N Si Si N O Si N N Si O N Si Si N O Si N N Si O N Si Si N O Si N N Si O N Si Si N O Si N N Si O N Si Si N O Si N N Si O N Si Si N O Si N N Si O N Si Si N O Si N N Si O N Si Si N O Si N", "substrate_atoms": 105, "positions_from_the_learned_potential_A": [[2.44, 5.34, 7.24], [0.0, 3.28, 8.56], [4.87, 20.61, 8.59], [2.43, 3.6, 8.6], [2.44, 1.62, 10.12], [2.44, 5.09, 10.43], [0.0, 0.01, 12.01], [4.87, 3.4, 12.03], [2.44, 0.01, 12.03], [2.44, 5.17, 13.72], [2.44, 1.72, 13.72], [0.0, 3.45, 15.44], [0.0, 0.0, 15.44], [2.44, 3.45, 15.44], [2.44, 1.72, 17.17], [2.44, 5.17, 17.17], [0.0, 0.0, 18.89], [0.0, 3.45, 18.89], [2.44, 0.0, 18.89], [2.44, 5.17, 20.62], [2.44, 1.72, 20.62], [0.0, 3.45, 22.34], [0.0, 0.0, 22.34], [2.44, 3.45, 22.34], [2.44, 1.72, 24.07], [2.44, 5.17, 24.07], [0.01, 20.62, 25.75], [4.81, 3.36, 25.86], [2.45, 0.02, 25.78], [1.89, 4.89, 28.12], [2.39, 1.59, 27.42], [2.54, 2.0, 30.9], [0.14, 20.61, 29.2], [1.15, 3.72, 29.98], [2.49, 6.47, 31.14], [2.44, 12.23, 7.24], [0.0, 10.18, 8.56], [4.87, 6.81, 8.59], [2.43, 10.5, 8.6], [2.44, 8.52, 10.12], [2.44, 11.99, 10.43], [0.0, 6.91, 12.01], [4.87, 10.29, 12.03], [2.44, 6.9, 12.03], [2.44, 12.07, 13.72], [2.44, 8.62, 13.72], [0.0, 10.35, 15.44], [0.0, 6.9, 15.44], [2.44, 10.35, 15.44], [2.44, 8.62, 17.17], [2.44, 12.07, 17.17], [0.0, 6.9, 18.89], [0.0, 10.35, 18.89], [2.44, 6.9, 18.89], [2.44, 12.07, 20.62], [2.44, 8.62, 20.62], [0.0, 10.35, 22.34], [0.0, 6.9, 22.34], [2.44, 10.35, 22.34], [2.44, 8.62, 24.07], [2.44, 12.07, 24.07], [4.83, 6.82, 25.85], [0.01, 10.39, 25.66], [2.39, 6.91, 25.79], [2.52, 12.12, 27.36], [2.45, 8.67, 27.55], [0.03, 10.46, 28.98], [0.04, 7.3, 29.19], [2.45, 10.62, 29.0], [2.46, 11.92, 30.87], [2.44, 19.13, 7.24], [0.0, 17.08, 8.56], [4.87, 13.71, 8.59], [2.43, 17.4, 8.6], [2.44, 15.42, 10.12], [2.44, 18.88, 10.43], [0.0, 13.81, 12.01], [4.87, 17.19, 12.03], [2.44, 13.8, 12.03], [2.44, 18.97, 13.72], [2.44, 15.52, 13.72], [0.0, 17.24, 15.44], [0.0, 13.79, 15.44], [2.44, 17.24, 15.44], [2.44, 15.52, 17.17], [2.44, 18.97, 17.17], [0.0, 13.79, 18.89], [0.0, 17.24, 18.89], [2.44, 13.79, 18.89], [2.44, 18.97, 20.62], [2.44, 15.52, 20.62], [0.0, 17.24, 22.34], [0.0, 13.79, 22.34], [2.44, 17.24, 22.34], [2.44, 15.52, 24.07], [2.44, 18.97, 24.07], [0.04, 13.83, 25.67], [0.03, 17.25, 25.68], [2.48, 13.83, 25.68], [2.53, 18.98, 27.59], [2.57, 15.47, 27.49], [0.1, 17.21, 28.93], [0.25, 13.83, 29.01], [2.54, 17.17, 28.97], [2.52, 17.05, 31.16], [0.86, 15.21, 48.76], [2.37, 15.56, 48.35], [2.96, 17.04, 48.24], [3.33, 14.42, 47.61], [0.15, 14.64, 47.37], [2.56, 18.15, 47.08], [0.88, 13.15, 46.8], [0.34, 15.7, 46.12], [0.12, 17.25, 45.67], [3.31, 17.64, 45.62], [0.88, 17.45, 44.14], [2.56, 17.81, 44.07], [2.82, 14.15, 43.55], [3.32, 16.72, 42.98], [0.12, 16.95, 42.67], [2.56, 15.28, 42.42], [0.88, 15.51, 42.11], [0.38, 18.09, 41.54], [0.12, 14.42, 41.01], [3.32, 14.79, 40.95], [0.88, 14.58, 39.47], [2.56, 14.95, 39.41], [2.82, 16.46, 38.88], [3.32, 13.86, 38.3], [0.12, 14.09, 37.99], [2.56, 17.59, 37.75], [0.88, 17.82, 37.44], [0.38, 15.22, 36.87], [0.1, 16.74, 36.34], [3.3, 17.1, 36.26], [0.83, 16.98, 34.77], [2.51, 17.4, 34.76], [2.63, 13.74, 34.38], [3.24, 16.36, 33.54], [0.07, 16.54, 33.29], [2.5, 14.77, 33.14], [0.85, 15.13, 32.7], [0.36, 17.64, 32.0], [4.86, 14.04, 31.61], [3.22, 14.23, 31.75], [0.86, 20.39, 48.76], [2.37, 0.04, 48.35], [2.96, 1.52, 48.24], [3.33, 19.59, 47.61], [0.15, 19.81, 47.37], [2.56, 2.63, 47.08], [0.88, 18.32, 46.8], [0.34, 0.18, 46.12], [0.12, 1.73, 45.67], [3.31, 2.12, 45.62], [0.88, 1.93, 44.14], [2.56, 2.29, 44.07], [2.82, 19.32, 43.55], [3.32, 1.2, 42.98], [0.12, 1.43, 42.67], [2.56, 20.45, 42.42], [0.88, 20.68, 42.11], [0.38, 2.57, 41.54], [0.12, 19.59, 41.01], [3.32, 19.96, 40.95], [0.88, 19.75, 39.47], [2.56, 20.12, 39.41], [2.82, 0.94, 38.88], [3.32, 19.03, 38.3], [0.12, 19.26, 37.99], [2.56, 2.07, 37.75], [0.88, 2.3, 37.44], [0.38, 20.4, 36.87], [0.12, 1.22, 36.35], [3.31, 1.57, 36.26], [0.85, 1.46, 34.81], [2.53, 1.85, 34.76], [2.67, 18.98, 34.43], [3.24, 0.84, 33.52], [0.1, 1.04, 33.31], [2.48, 19.97, 33.14], [0.79, 20.23, 32.82], [0.52, 2.16, 32.18], [4.8, 19.32, 31.61], [3.14, 19.28, 31.8], [0.86, 4.87, 48.76], [2.37, 5.22, 48.35], [2.96, 6.69, 48.24], [3.33, 4.07, 47.61], [0.15, 4.29, 47.37], [2.56, 7.8, 47.08], [0.88, 2.8, 46.8], [0.34, 5.36, 46.12], [0.12, 6.9, 45.67], [3.31, 7.29, 45.62], [0.88, 7.1, 44.14], [2.56, 7.46, 44.07], [2.82, 3.8, 43.55], [3.32, 6.38, 42.98], [0.12, 6.6, 42.67], [2.56, 4.94, 42.42], [0.88, 5.16, 42.11], [0.38, 7.74, 41.54], [0.12, 4.08, 41.01], [3.32, 4.45, 40.95], [0.88, 4.23, 39.47], [2.56, 4.6, 39.41], [2.82, 6.11, 38.88], [3.32, 3.51, 38.3], [0.12, 3.74, 37.99], [2.56, 7.25, 37.75], [0.88, 7.47, 37.44], [0.38, 4.88, 36.87], [0.14, 6.38, 36.36], [3.35, 6.79, 36.29], [0.96, 6.51, 34.87], [2.59, 7.01, 34.79], [2.82, 3.4, 34.37], [3.41, 5.98, 33.61], [0.25, 6.06, 33.4], [2.74, 4.41, 33.11], [1.1, 4.78, 32.66], [0.66, 7.31, 32.42], [0.31, 3.76, 31.42], [3.55, 4.04, 31.69], [0.86, 10.04, 48.76], [2.37, 10.39, 48.35], [2.96, 11.87, 48.24], [3.33, 9.24, 47.61], [0.15, 9.46, 47.37], [2.56, 12.97, 47.08], [0.88, 7.97, 46.8], [0.34, 10.53, 46.12], [0.12, 12.07, 45.67], [3.31, 12.46, 45.62], [0.88, 12.27, 44.14], [2.56, 12.64, 44.07], [2.82, 8.97, 43.55], [3.32, 11.55, 42.98], [0.12, 11.78, 42.67], [2.56, 10.11, 42.42], [0.88, 10.33, 42.11], [0.38, 12.91, 41.54], [0.12, 9.25, 41.01], [3.32, 9.62, 40.95], [0.88, 9.4, 39.47], [2.56, 9.77, 39.41], [2.82, 11.28, 38.88], [3.32, 8.69, 38.3], [0.12, 8.91, 37.99], [2.56, 12.42, 37.75], [0.88, 12.64, 37.44], [0.38, 10.05, 36.87], [0.11, 11.55, 36.34], [3.31, 11.93, 36.25], [0.86, 11.69, 34.77], [2.53, 12.15, 34.73], [2.62, 8.59, 34.43], [3.26, 11.12, 33.49], [0.1, 11.28, 33.28], [2.52, 9.53, 33.09], [0.88, 9.92, 32.56], [0.43, 12.49, 32.17], [0.01, 8.64, 31.66], [3.25, 8.81, 31.79]], "relaxed_positions_A": [[2.44, 5.34, 7.24], [0.0, 3.28, 8.56], [4.87, 20.61, 8.59], [2.43, 3.6, 8.6], [2.44, 1.62, 10.12], [2.44, 5.09, 10.43], [0.0, 0.01, 12.01], [4.87, 3.4, 12.03], [2.44, 0.01, 12.03], [2.44, 5.17, 13.72], [2.44, 1.72, 13.72], [0.0, 3.45, 15.44], [0.0, 0.0, 15.44], [2.44, 3.45, 15.44], [2.44, 1.72, 17.17], [2.44, 5.17, 17.17], [0.0, 0.0, 18.89], [0.0, 3.45, 18.89], [2.44, 0.0, 18.89], [2.44, 5.17, 20.62], [2.44, 1.72, 20.62], [0.0, 3.45, 22.34], [0.0, 0.0, 22.34], [2.44, 3.45, 22.34], [2.44, 1.72, 24.07], [2.44, 5.17, 24.07], [0.02, 20.61, 25.73], [4.8, 3.37, 25.91], [2.45, 0.01, 25.81], [1.75, 4.82, 28.2], [2.43, 1.57, 27.42], [2.51, 1.91, 30.9], [0.16, 20.59, 29.26], [1.14, 3.65, 30.05], [2.48, 6.4, 31.15], [2.44, 12.23, 7.24], [0.0, 10.18, 8.56], [4.87, 6.81, 8.59], [2.43, 10.5, 8.6], [2.44, 8.52, 10.12], [2.44, 11.99, 10.43], [0.0, 6.91, 12.01], [4.87, 10.29, 12.03], [2.44, 6.9, 12.03], [2.44, 12.07, 13.72], [2.44, 8.62, 13.72], [0.0, 10.35, 15.44], [0.0, 6.9, 15.44], [2.44, 10.35, 15.44], [2.44, 8.62, 17.17], [2.44, 12.07, 17.17], [0.0, 6.9, 18.89], [0.0, 10.35, 18.89], [2.44, 6.9, 18.89], [2.44, 12.07, 20.62], [2.44, 8.62, 20.62], [0.0, 10.35, 22.34], [0.0, 6.9, 22.34], [2.44, 10.35, 22.34], [2.44, 8.62, 24.07], [2.44, 12.07, 24.07], [4.83, 6.87, 25.83], [0.02, 10.4, 25.7], [2.39, 6.96, 25.77], [2.5, 12.1, 27.36], [2.44, 8.65, 27.55], [0.02, 10.44, 28.99], [0.02, 7.3, 29.22], [2.46, 10.6, 29.03], [2.45, 11.98, 30.81], [2.44, 19.13, 7.24], [0.0, 17.08, 8.56], [4.87, 13.71, 8.59], [2.43, 17.4, 8.6], [2.44, 15.42, 10.12], [2.44, 18.88, 10.43], [0.0, 13.81, 12.01], [4.87, 17.19, 12.03], [2.44, 13.8, 12.03], [2.44, 18.97, 13.72], [2.44, 15.52, 13.72], [0.0, 17.24, 15.44], [0.0, 13.79, 15.44], [2.44, 17.24, 15.44], [2.44, 15.52, 17.17], [2.44, 18.97, 17.17], [0.0, 13.79, 18.89], [0.0, 17.24, 18.89], [2.44, 13.79, 18.89], [2.44, 18.97, 20.62], [2.44, 15.52, 20.62], [0.0, 17.24, 22.34], [0.0, 13.79, 22.34], [2.44, 17.24, 22.34], [2.44, 15.52, 24.07], [2.44, 18.97, 24.07], [0.04, 13.83, 25.65], [0.04, 17.25, 25.7], [2.48, 13.83, 25.71], [2.53, 18.97, 27.6], [2.56, 15.45, 27.5], [0.11, 17.21, 28.92], [0.23, 13.83, 29.04], [2.55, 17.18, 28.98], [2.52, 16.98, 31.15], [0.84, 15.19, 48.81], [2.35, 15.54, 48.4], [2.94, 17.02, 48.29], [3.32, 14.39, 47.66], [0.14, 14.61, 47.42], [2.55, 18.12, 47.13], [0.86, 13.12, 46.85], [0.33, 15.68, 46.17], [0.11, 17.22, 45.72], [3.3, 17.61, 45.67], [0.86, 17.42, 44.19], [2.54, 17.79, 44.13], [2.81, 14.12, 43.6], [3.31, 16.7, 43.03], [0.11, 16.93, 42.72], [2.55, 15.26, 42.47], [0.87, 15.48, 42.16], [0.37, 18.06, 41.59], [0.11, 14.4, 41.06], [3.3, 14.77, 41.0], [0.87, 14.56, 39.52], [2.55, 14.92, 39.46], [2.81, 16.43, 38.93], [3.31, 13.84, 38.36], [0.11, 14.06, 38.05], [2.55, 17.57, 37.8], [0.87, 17.79, 37.49], [0.37, 15.2, 36.92], [0.09, 16.71, 36.38], [3.29, 17.07, 36.32], [0.82, 16.95, 34.82], [2.5, 17.39, 34.82], [2.62, 13.72, 34.43], [3.24, 16.34, 33.62], [0.07, 16.52, 33.32], [2.49, 14.77, 33.19], [0.84, 15.11, 32.74], [0.35, 17.61, 32.03], [4.85, 14.01, 31.65], [3.2, 14.24, 31.79], [0.84, 20.36, 48.81], [2.35, 0.02, 48.4], [2.94, 1.5, 48.29], [3.32, 19.57, 47.66], [0.14, 19.79, 47.42], [2.55, 2.61, 47.13], [0.86, 18.3, 46.85], [0.33, 0.16, 46.17], [0.11, 1.71, 45.72], [3.3, 2.1, 45.67], [0.86, 1.91, 44.19], [2.54, 2.27, 44.13], [2.81, 19.3, 43.6], [3.31, 1.18, 43.03], [0.11, 1.41, 42.72], [2.55, 20.43, 42.47], [0.87, 20.66, 42.16], [0.37, 2.54, 41.59], [0.11, 19.57, 41.06], [3.3, 19.94, 41.0], [0.87, 19.73, 39.52], [2.55, 20.1, 39.46], [2.81, 0.92, 38.93], [3.31, 19.01, 38.36], [0.11, 19.24, 38.05], [2.55, 2.05, 37.8], [0.87, 2.28, 37.49], [0.37, 20.37, 36.92], [0.1, 1.19, 36.39], [3.29, 1.55, 36.32], [0.84, 1.42, 34.85], [2.52, 1.82, 34.8], [2.65, 18.97, 34.5], [3.24, 0.82, 33.56], [0.09, 1.0, 33.35], [2.47, 19.94, 33.17], [0.78, 20.2, 32.85], [0.54, 2.12, 32.24], [4.79, 19.28, 31.65], [3.14, 19.25, 31.83], [0.84, 4.85, 48.81], [2.35, 5.19, 48.4], [2.94, 6.67, 48.29], [3.32, 4.05, 47.66], [0.14, 4.27, 47.42], [2.55, 7.78, 47.13], [0.86, 2.78, 46.85], [0.33, 5.33, 46.17], [0.11, 6.88, 45.72], [3.3, 7.27, 45.67], [0.86, 7.08, 44.19], [2.54, 7.44, 44.13], [2.81, 3.78, 43.6], [3.31, 6.36, 43.03], [0.11, 6.58, 42.72], [2.55, 4.91, 42.47], [0.87, 5.14, 42.16], [0.37, 7.72, 41.59], [0.11, 4.05, 41.06], [3.3, 4.42, 41.0], [0.87, 4.21, 39.52], [2.55, 4.58, 39.46], [2.81, 6.09, 38.93], [3.31, 3.49, 38.36], [0.11, 3.72, 38.05], [2.55, 7.22, 37.8], [0.87, 7.45, 37.49], [0.37, 4.85, 36.92], [0.13, 6.36, 36.41], [3.34, 6.76, 36.34], [0.94, 6.49, 34.92], [2.58, 7.0, 34.82], [2.8, 3.38, 34.42], [3.4, 5.97, 33.65], [0.24, 6.05, 33.44], [2.73, 4.4, 33.15], [1.08, 4.74, 32.74], [0.68, 7.27, 32.43], [0.3, 3.71, 31.49], [3.53, 3.98, 31.75], [0.84, 10.02, 48.81], [2.35, 10.37, 48.4], [2.94, 11.84, 48.29], [3.32, 9.22, 47.66], [0.14, 9.44, 47.42], [2.55, 12.95, 47.13], [0.86, 7.95, 46.85], [0.33, 10.51, 46.17], [0.11, 12.05, 45.72], [3.3, 12.44, 45.67], [0.86, 12.25, 44.19], [2.54, 12.61, 44.13], [2.81, 8.95, 43.6], [3.31, 11.53, 43.03], [0.11, 11.75, 42.72], [2.55, 10.09, 42.47], [0.87, 10.31, 42.16], [0.37, 12.89, 41.59], [0.11, 9.23, 41.06], [3.3, 9.6, 41.0], [0.87, 9.38, 39.52], [2.55, 9.75, 39.46], [2.81, 11.26, 38.93], [3.31, 8.67, 38.36], [0.11, 8.89, 38.05], [2.55, 12.4, 37.8], [0.87, 12.62, 37.49], [0.37, 10.03, 36.92], [0.1, 11.53, 36.37], [3.29, 11.9, 36.3], [0.84, 11.67, 34.81], [2.51, 12.12, 34.77], [2.6, 8.59, 34.47], [3.26, 11.11, 33.54], [0.1, 11.26, 33.3], [2.51, 9.52, 33.11], [0.87, 9.9, 32.6], [0.43, 12.47, 32.2], [0.02, 8.61, 31.69], [3.26, 8.76, 31.85]], "largest_force_eV_per_A": 0.045}, "notes_on_the_results": {"warnings": ["Ca₃BiN's bare levels, and so the dipole, are those of its partly filled plane, and may be far from a real surface's. So may the line-up, where the crystals hardly bond.", "The joined cell has rearranged, moving an atom of Ca in Ca₃BiN by 3.3 Å, and another search could end elsewhere.", "The crystals have begun to react or mix, and the values include that. These atoms have lost at least half of their shortest bonds to their own crystal, and are bonded to the other: 2 Ca of Ca₃BiN (from N to O) and 1 N of Ca₃BiN (from Ca to Si).", "The comparison with measurements had no search of the whole zone, and took every spin–orbit shift from r²SCAN, so it doesn't test how the edges of Ca₃BiN are found here."]}, "run_times": ["structure search with the learned potential PET-MAD and D3 (265 atoms): 746 s on 16 vCPUs (Intel Xeon).", "r²SCAN+rVV10 potentials and edges of a bulk crystal in our DFT code, 2 runs (5 to 10 atoms): 5 to 12 s each on 16 vCPUs (AMD EPYC).", "HSE06 band edges of a bulk crystal in our DFT code, 2 runs (5 to 10 atoms): 7 s each on 16 vCPUs (AMD EPYC).", "r²SCAN+rVV10 relaxation of a slab in our DFT code, 3 runs (105 to 265 atoms): 124 to 2,456 s each on 16 vCPUs (AMD EPYC, Intel Xeon).", "r²SCAN+rVV10 single point of a slab in our DFT code, 3 runs (105 to 265 atoms): 69 to 520 s each on 16 vCPUs (AMD EPYC).", "HSE06 band edges of Ca₃BiN, at listed points and over the zone, in our DFT code (5 atoms): 8 s on 16 vCPUs (AMD EPYC).", "HSE06 band edges of Ca₃BiN over the zone, without and with spin–orbit coupling, each started from r²SCAN, in our DFT code (5 atoms): 58 s on 16 vCPUs (Intel Xeon).", "HSE06 band edges of Si₂N₂O, at listed points and over the zone, in our DFT code (10 atoms): 11 s on 16 vCPUs (AMD EPYC)."]}